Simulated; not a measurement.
{"formula": "HgAlIO6", "space_group": "P-31c", "property": "band gap", "method": {"name": "HSE06, without phonons or spin–orbit coupling, but for the values that name the coupling", "program": "dft", "known_error": "In our tests on 150 semiconductors to which it gave 1 to 4 eV, HSE06 missed the measured gap by 0.3 eV on average, and was up to about 1 eV too narrow in ionic ones."}, "notes": ["The change that spin–orbit coupling makes to the gap is from HSE06 made self-consistent with it."], "values": {"band_gap_eV": 2.57, "gap_type": "indirect", "valence_top_at": "M", "conduction_bottom_at": "Γ", "least_direct_gap_eV": 2.65, "least_direct_gap_at": "Γ", "band_gap_with_spin_orbit_eV": 2.52, "least_direct_gap_with_spin_orbit_eV": 2.59}, "structure": {"cell": {"a": 5.034, "c": 9.968}, "sites": [["Hg", "2b", 0, 0, 0], ["Al", "2c", "1/3", "2/3", 0.25], ["I", "2d", "2/3", "1/3", 0.25], ["O", "12i", 0.0031, 0.377, 0.6453]], "relaxed_in": "r²SCAN", "starting_structure": "a guess, made by putting other elements into another crystal's structure, and relaxing or resizing it with learned potentials"}, "ground_state": {"method": "r²SCAN", "program": "dft", "energy_above_hull_meV_per_atom": 0, "band_gap_eV": 1.51, "band_gap_with_spin_orbit_eV": 1.45, "magnetic_order": "none"}, "run_times": {"this_property": ["HSE06 single point with band energies (18 atoms, 48 k-points, bands at 4 k-points): 18 s on 16 vCPUs (AMD EPYC).", "HSE06 single point (18 atoms, 32 k-points): 20 s on 16 vCPUs (Intel Xeon).", "HSE06+SOC single point (18 atoms, 32 k-points): 2.0 min on 16 vCPUs (Intel Xeon).", "Together these used 43 vCPU-minutes."]}}